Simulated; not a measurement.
{"subject": "Segregation of Sc to the (10-12)[1-210] symmetric tilt boundary of Ru (hcp)", "series": ["Guests at the (10-12)[1-210] symmetric tilt boundary of Ru (hcp), in which the guest changes", "Sc at the grain boundaries of Ru (hcp), in which the boundary changes", "Sc at the (10-12)[1-210] symmetric tilt boundary of hcp metals, in which the host changes"], "method": "Plane-wave PAW r²SCAN, at a cutoff of 450 eV, with no spin–orbit coupling, zero-point energy or entropy. The periodic cell has 128 sites and one guest for every 0.69 nm² of the boundary, 8.3 Å from its images. Its size is fixed, and its second boundary, whose atoms are held, is 12.7 Å away. The learned potential PET-MAD proposed forms at the boundary from 21 starts. r²SCAN relaxed 6 of those forms, mostly the likeliest to be lowest. The perfect crystal, in a cell of 96 sites, was searched likewise. The starts had the guest both on sites and in holes, and an atom that it replaces goes to the perfect crystal. A guest beside a vacancy wasn't tried, and a large one may lie lower there. Relaxations ran to 0.015 eV/Å, looser than the program's default, on 6 k-points with a Gaussian smearing of 0.25 eV. Each energy is a single point on 36 k-points, at a smearing of 0.15 eV, with a search for lower electronic states, extrapolated to no smearing. In those the program solves a few k-points and interpolates to the rest, which isn't its default, and the search's trials take a coarser mesh. The other cells' meshes are about as dense. The other methods are such single points on r²SCAN's lowest structures, scaled to their own volume of Ru: PBEsol (360 eV, lengths × 0.9954) and RPBE (360 eV, lengths × 1.0116). Neighbours are an element's atoms up to 1.25 times as far as its nearest. A segregation energy is a form's energy less that of the guest's lowest form in the perfect crystal, so a negative one means that the boundary binds it. Whether the guest would dissolve or precipitate isn't tested.", "known_errors": "In our tests on 14 cases in metals, twice the area moved the lowest segregation energy by 0.04 eV on average (6% of the mean size, and at most 0.20 eV), and the change in the work of separation by 0.05 eV on average (5% of the mean size, and at most 0.39 eV). Harder searches on other potentials found a form over 0.05 eV lower, in the bulk or at the boundary, in none of 40 random cases, and on the faces in 1 of 40.", "lab_check": "This sort missed its lab check, of segregation energies in metals. Differences between guests' enthalpies in one metal were off by 0.43 eV, or 139% of their measured size. The median of three of our higher-energy boundaries stood for a polycrystal. Ours is the lowest site's energy at 0 K, while a measurement is made hot, and averages over many sites.", "clean_boundary": {"method": "r²SCAN", "crystal": "hcp", "disorientation_deg": 84.59, "energy_J_m2": 0.97, "excess_volume_A": 0.09, "work_of_separation_J_m2": 5.69, "roomiest_hole_radius_A": 1.89, "roomiest_hole_radius_in_the_bulk_A": 1.89, "repeat_in_coincidence_cells": 1, "found_by": "A search of 2,447 trials on interatomic potentials, ranked by the learned PET-MAD, varied the grains' slide, the boundary's number of atoms and its repeat, at the crystal's composition. r²SCAN relaxed the lowest candidates, and this is the lowest of those that ended soundly, or the simplest that ties with it."}, "in_the_perfect_crystal": [{"form": "in place of Ru", "r²SCAN": {"site_without_the_guest": {"neighbours": "12 Ru at a mean 2.67 Å", "Voronoi_volume_A3": 13.5}, "guest_to_neighbours_A": {"Ru": [2.7, 2.7, 2.7, 2.7, 2.7, 2.7, 2.75, 2.75, 2.75, 2.75, 2.76, 2.76]}, "guest_Voronoi_volume_A3": 14.4, "largest_move_of_the_host_A": 0.06, "guest_Bader_charge_e": 1.5}}], "at_the_boundary": [{"form": "in place of Ru, on the plane (the roomiest site)", "such_places_per_nm2": 5.84, "r²SCAN": {"site_without_the_guest": {"neighbours": "13 Ru at a mean 2.79 Å", "Voronoi_volume_A3": 14.8}, "guest_to_neighbours_A": {"Ru": [2.63, 2.73, 2.73, 2.78, 2.78, 2.78, 2.78, 2.95, 2.96, 2.96, 2.96, 2.98, 2.98]}, "guest_Voronoi_volume_A3": 15.7, "largest_move_of_the_host_A": 0.12, "guest_Bader_charge_e": 1.54, "segregation_energy_eV": -0.85}}, {"form": "in place of Ru, 1.3 Å from the plane", "such_places_per_nm2": 11.68, "r²SCAN": {"site_without_the_guest": {"neighbours": "12 Ru at a mean 2.68 Å", "Voronoi_volume_A3": 13.6}, "guest_to_neighbours_A": {"Ru": [2.65, 2.66, 2.72, 2.73, 2.73, 2.75, 2.75, 2.76, 2.76, 2.79, 2.79, 2.94]}, "guest_Voronoi_volume_A3": 14.7, "largest_move_of_the_host_A": 0.18, "guest_Bader_charge_e": 1.5, "segregation_energy_eV": -0.38}}, {"form": "in place of Ru, 3.4 Å from the plane", "such_places_per_nm2": 11.68, "r²SCAN": {"site_without_the_guest": {"neighbours": "12 Ru at a mean 2.68 Å", "Voronoi_volume_A3": 13.6}, "guest_to_neighbours_A": {"Ru": [2.67, 2.72, 2.72, 2.73, 2.74, 2.75, 2.75, 2.76, 2.76, 2.76, 2.79, 2.79]}, "guest_Voronoi_volume_A3": 14.6, "largest_move_of_the_host_A": 0.12, "guest_Bader_charge_e": 1.51, "segregation_energy_eV": -0.3}}, {"form": "in place of Ru, 2.9 Å from the plane", "such_places_per_nm2": 11.68, "r²SCAN": {"site_without_the_guest": {"neighbours": "12 Ru at a mean 2.68 Å", "Voronoi_volume_A3": 13.6}, "guest_to_neighbours_A": {"Ru": [2.64, 2.64, 2.69, 2.69, 2.69, 2.73, 2.73, 2.75, 2.76, 2.81, 2.81, 2.99]}, "guest_Voronoi_volume_A3": 14.5, "largest_move_of_the_host_A": 0.1, "guest_Bader_charge_e": 1.49, "segregation_energy_eV": -0.2}}, {"form": "in place of Ru, 1.9 Å from the plane", "such_places_per_nm2": 11.68, "r²SCAN": {"site_without_the_guest": {"neighbours": "12 Ru at a mean 2.69 Å", "Voronoi_volume_A3": 13.6}, "guest_to_neighbours_A": {"Ru": [2.58, 2.58, 2.62, 2.62, 2.69, 2.75, 2.75, 2.81, 2.81, 2.92, 2.92, 2.97]}, "guest_Voronoi_volume_A3": 14.5, "largest_move_of_the_host_A": 0.13, "guest_Bader_charge_e": 1.47, "segregation_energy_eV": -0.19}}, {"form": "in place of Ru, on the plane (the tightest site)", "such_places_per_nm2": 5.84, "r²SCAN": {"site_without_the_guest": {"neighbours": "11 Ru at a mean 2.61 Å", "Voronoi_volume_A3": 12.9}, "guest_to_neighbours_A": {"Ru": [2.58, 2.58, 2.58, 2.58, 2.67, 2.67, 2.67, 2.67, 2.7, 2.78, 2.78]}, "guest_Voronoi_volume_A3": 13.7, "largest_move_of_the_host_A": 0.08, "guest_Bader_charge_e": 1.43, "segregation_energy_eV": 0.02}}], "lowest_form": {"segregation_energy_eV": {"r²SCAN": -0.85, "PBEsol": -0.88, "RPBE": -0.82}, "agreement": "The methods agree on the sign. In r²SCAN, PBEsol and RPBE the boundary binds the guest. They span 0.06 eV, or 7% of the largest."}, "cohesion": {"method": "The cell is parted at the weakest cut that was found for the clean boundary (others may be as weak) by 13 Å of vacuum, with a dipole correction, and relaxed. The change in the work of separation is the guest's energy on the faces less that in its lowest form at the boundary (Rice and Wang's measure), so a positive one strengthens it and a negative one embrittles it. This is ideal brittle parting, with no plasticity, and it matters only as far as the guest gathers there. r²SCAN relaxed 4 of the potential's forms on the faces.", "lab_check": "This sort passed its lab check, of the sign of a guest's effect on cohesion in metals. Most of those measurements are loose, and the size of the change is unchecked.", "with_the_guest_in_its_lowest_form_on_or_just_under_either_face": {"form": "added, 0.7 Å beyond the outermost plane of a face", "r²SCAN": {"guest_to_neighbours_A": {"Ru": [2.7, 2.71, 2.71, 2.72, 2.79]}, "largest_move_of_the_host_A": 0.05, "guest_Bader_charge_e": 1.45, "change_in_work_function_eV": -0.81, "segregation_energy_eV": -2.02}, "change_in_work_of_separation_eV_per_guest": {"r²SCAN": -1.17, "PBEsol": -1.33, "RPBE": -0.99}, "at_this_coverage": {"r²SCAN": {"J_m2": -0.27, "percent_of_the_clean_work": -4.8}}, "agreement": "The methods agree on the sign. In r²SCAN, PBEsol and RPBE it lowers the work of separation of the boundary. They span 0.34 eV, or 26% of the largest."}, "with_the_guest_left_where_that_cut_finds_it": {"form": "in place of Ru, 1.0 Å beneath the outermost plane of a face, though open to the vacuum", "r²SCAN": {"site_without_the_guest": {"neighbours": "10 Ru at a mean 2.66 Å", "Voronoi_volume_A3": 17.3}, "guest_off_that_site_A": 0.47, "guest_to_neighbours_A": {"Ru": [2.61, 2.67, 2.67, 2.78, 2.78, 2.9, 2.9, 2.95, 2.95, 3.07]}, "largest_move_of_the_host_A": 0.16, "guest_Bader_charge_e": 1.53, "change_in_work_function_eV": -0.08, "segregation_energy_eV": -1.17}, "change_in_work_of_separation_eV_per_guest": {"r²SCAN": -0.32, "PBEsol": -0.34, "RPBE": -0.26}, "at_this_coverage": {"r²SCAN": {"J_m2": -0.07, "percent_of_the_clean_work": -1.3}}, "agreement": "The methods agree on the sign. In r²SCAN, PBEsol and RPBE it lowers the work of this parting, which isn't the easiest. They span 0.08 eV, or 24% of the largest."}}, "structure": {"about": "The lowest form at the boundary, relaxed in r²SCAN, in Å, from the guest outwards. The boundary is normal to z.", "cell": [[5.408, 6.333, 0.0], [-5.408, 6.333, 0.0], [0.0, 0.0, 25.388]], "atoms": "Sc 0.00 0.00 0.00; Ru 0.00 -2.63 0.00; Ru 2.73 -0.02 0.00; Ru -2.73 -0.02 0.00; Ru 1.38 1.97 1.39; Ru 1.38 1.97 -1.39; Ru -1.39 1.97 1.39; Ru -1.39 1.97 -1.39; Ru 1.36 -1.73 1.97; Ru 1.35 -1.73 -1.97; Ru -1.36 -1.73 1.97; Ru -1.36 -1.73 -1.97; Ru 0.00 0.28 -2.96; Ru 0.00 0.29 2.97; Ru 2.69 -2.59 0.00; Ru 0.00 3.73 0.00; Ru -2.69 -2.59 0.00; Ru 2.69 0.28 -2.92; Ru 2.69 0.28 2.92; Ru -2.70 0.28 -2.92; Ru -2.70 0.28 2.92; Ru 0.00 2.85 3.45; Ru 0.00 2.85 -3.45; Ru 1.36 -4.46 -1.32; Ru 1.36 -4.46 1.32; Ru -1.37 -4.46 -1.32; Ru -1.37 -4.46 1.32; Ru 0.00 -3.47 3.45; Ru 0.00 -3.47 -3.45; Ru 1.35 -1.48 4.55; Ru 1.35 -1.48 -4.55; Ru -1.35 -1.48 4.55; Ru -1.35 -1.48 -4.55; Ru 1.35 4.63 -1.95; Ru 1.35 4.63 1.95; Ru -1.36 4.63 -1.95; Ru -1.36 4.63 1.95; Ru 2.71 2.86 3.47; Ru 2.71 2.86 -3.47; Ru -2.72 2.86 3.47; Ru -2.72 2.86 -3.47; Ru 1.35 1.12 -5.05; Ru 1.35 1.12 5.05; Ru -1.36 1.12 -5.05; Ru -1.36 1.12 5.05; Ru 4.05 -1.48 4.54; Ru 4.05 -1.48 -4.54; Ru -4.06 -1.48 -4.54; Ru -4.06 -1.48 4.54; Ru 0.00 6.33 0.00; Ru 4.05 1.11 -5.03; Ru 4.05 1.11 5.03; Ru -4.06 1.11 -5.03; Ru -4.06 1.11 5.03; Ru 0.00 -0.61 6.63; Ru 0.00 -0.61 -6.63; Ru 0.00 -6.06 2.92; Ru 0.00 -6.06 -2.92; Ru 0.00 3.12 -6.08; Ru 0.00 3.12 6.08; Ru 0.00 -3.21 -6.08; Ru 0.00 -3.21 6.08; Ru 2.70 -0.61 6.63; Ru 2.70 -0.61 -6.63; Ru -2.71 -0.61 6.63; Ru -2.71 -0.61 -6.63; Ru 2.70 3.12 -6.08; Ru 2.70 3.12 6.08; Ru -2.71 3.12 -6.08; Ru -2.71 3.12 6.08; Ru 1.35 1.40 7.68; Ru 1.35 1.40 -7.68; Ru -1.36 1.40 7.68; Ru -1.36 1.40 -7.68; Ru 1.35 -2.34 8.17; Ru 1.35 -2.34 -8.17; Ru -1.36 -2.34 8.17; Ru -1.36 -2.34 -8.17; Ru 0.00 5.72 6.62; Ru 0.00 5.72 -6.62; Ru 4.05 1.41 7.68; Ru 4.05 1.41 -7.68; Ru -4.06 1.41 7.68; Ru -4.06 1.41 -7.68; Ru 1.35 4.00 -8.17; Ru 1.35 4.00 8.17; Ru -1.36 4.00 8.17; Ru -1.36 4.00 -8.17; Ru 0.00 -0.35 -9.26; Ru 0.00 -0.35 9.26; Ru 2.70 -0.35 -9.25; Ru 2.70 -0.35 9.25; Ru -2.71 -0.35 -9.25; Ru -2.71 -0.35 9.25; Ru -0.01 2.23 9.78; Ru 0.00 2.23 -9.78; Ru 2.70 2.23 9.78; Ru 2.70 2.23 -9.78; Ru -2.71 2.23 9.78; Ru -2.71 2.23 -9.78; Ru 0.00 -4.10 9.77; Ru 0.00 -4.10 -9.78; Ru 0.00 5.99 -9.25; Ru 0.00 5.99 9.26; Ru 1.35 -2.10 10.74; Ru 1.35 -2.10 -10.74; Ru -1.36 -2.10 10.74; Ru -1.36 -2.10 -10.74; Ru 1.35 0.63 11.38; Ru 1.35 0.63 -11.39; Ru -1.36 0.63 11.38; Ru -1.36 0.63 -11.39; Ru 1.35 4.23 10.74; Ru 1.35 4.23 -10.74; Ru -1.36 4.23 10.74; Ru -1.36 4.23 -10.74; Ru 4.05 0.63 11.38; Ru 4.05 0.63 -11.39; Ru -4.06 0.63 11.38; Ru -4.06 0.63 -11.39; Ru -0.01 -1.22 12.69; Ru -0.01 2.52 12.69; Ru 2.70 -1.22 12.69; Ru -2.71 -1.22 12.69; Ru 2.70 2.52 12.69; Ru -2.71 2.52 12.69; Ru -0.01 -3.81 12.69; Ru -0.01 5.11 12.69"}, "run_times": ["relaxations with the learned potential PET-MAD, which propose the guest's sites, 3 runs (96 to 128 atoms): 104 to 239 s each on 16 vCPUs (AMD EPYC).", "r²SCAN relaxation, 13 runs (96 to 128 atoms): 79 to 603 s each on 8 vCPUs (AMD EPYC, Intel Xeon).", "r²SCAN single point, with a search for lower electronic states, in the DFT code, 2 runs (96 atoms): 659 to 852 s each on 8 vCPUs (AMD EPYC).", "PBEsol stresses of the perfect crystal, for its lattice, in the DFT code (2 atoms): 13 s on 16 vCPUs (AMD EPYC).", "PBEsol single point, with a search for lower electronic states, in the DFT code, 2 runs (96 atoms): 295 to 557 s each on 8 vCPUs (AMD EPYC).", "RPBE stresses of the perfect crystal, for its lattice, in the DFT code (2 atoms): 13 s on 16 vCPUs (AMD EPYC).", "RPBE single point, with a search for lower electronic states, in the DFT code, 2 runs (96 atoms): 255 to 574 s each on 8 vCPUs (AMD EPYC).", "r²SCAN single point, with a search for lower electronic states, in the DFT code (128 atoms): 493 s on 16 vCPUs (AMD EPYC).", "r²SCAN single point, with a search for lower electronic states, in the DFT code, 9 runs (128 to 129 atoms): 40 to 69 s each on one H200.", "PBEsol single point, with a search for lower electronic states, in the DFT code, 5 runs (128 to 129 atoms): 20 to 29 s each on one H200.", "RPBE single point, with a search for lower electronic states, in the DFT code, 5 runs (128 to 129 atoms): 20 to 36 s each on one H200.", "r²SCAN relaxation, 5 runs (128 to 129 atoms): 13 to 17 s each on one H200."]}